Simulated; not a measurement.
{"reaction": "Ti(CH3)2Cp2 + OH → Ti(CH2)(CH3)Cp2 + H2O", "what": "Abstraction in the gas: OH takes H from C.", "abbreviations": {"Cp": "cyclopentadienyl, C5H5"}, "about": "One reaction of two uncharged molecules in the gas. The first is a precursor for atomic layer or chemical vapour deposition, a fragment of one or the product of its earlier exchanges, and the other a co-reactant, etchant, by-product or radical that it may meet. Such reactions run where doses overlap, and are only analogues of those on a surface. The reaction was listed by rule, so the same pair may react faster in another way, and its molecules may never have been made. Each is taken as a monomer, though some, such as BH3 and many of Al's, dimerise. Formulas show which atoms are joined, and no multiple bonds.", "method": {"program": "PySCF 2.15.1, in Gaussian basis sets with density fitting. Elements beyond Kr have scalar-relativistic core potentials, and lighter ones no relativity.", "search": "The learned potential OrbMol-v2 searched each molecule's shapes, conformers and spins. It sought the path from random guesses with the bonds half made, and by drawing the free molecules together, and followed each saddle down on both sides. Isomers of one complex are taken to interconvert freely.", "structures": "The lowest few forms of each molecule and the lowest path's saddles were relaxed in ωB97X-D3(BJ), in def2-TZVP with def2-SVP on C and H. So were that path's intermediates, and the reactants' complex and the deepest one where the potential binds them by over 34 kJ/mol, in one whole spin. That functional also gave the harmonic vibrations (by finite differences), the dipoles, the Mayer bond orders and the Hirshfeld charges, whose free atoms are spherical, spin-restricted Hartree–Fock ones.", "energies": "Single points on those structures in def2-TZVPD, with no counterpoise correction. ωB97M-V is the main method, and each molecule has the spin that is lowest in it. Open shells are unrestricted, and so is a singlet saddle, pair's complex or molecule with a partly filled d shell, where ωB97X-D3(BJ) finds that lower. Those states were tested for stability only in that functional, from which the others start. The d⁰ molecules of Cr, Ru and Os were tested too, unless a doubt says otherwise, but are taken as open shells only where all four functionals prefer that by 8 kJ/mol or more, since exact exchange favours it. Other singlet molecules are restricted and untested. r²SCAN has no exact exchange, and usually puts barriers too low. Spin–orbit coupling is left out, but for the levels of free O, OH and halogen atoms, which are from separate first-order PBE0 runs in our DFT code.", "thermal_terms": "Ideal gases at 1 bar, of rigid rotors with unscaled harmonic vibrations, each in one conformer. The entropy of modes under about 100 cm⁻¹ is damped by Grimme's formula. All the methods share these terms.", "rates": "Transition-state theory from the free reactants over each saddle, with Eckart's tunnelling. That is in series with their meeting, as hard spheres 5 Å across, and with the products' parting, by detailed balance with such a meeting (or for a single product, with its falling apart at kT/h). They're forward rates, in the limit of high pressure, with any complex in a steady state. An error of 10 kJ/mol changes one eightfold at 300 °C. The shared entropies' error can be tenfold too, and isn't in the spread."}, "known_errors": ["Against measurements on small molecules, ωB97M-V missed three of our five marks. Its reaction enthalpies are off by 7 kJ/mol on average (8%) in 27 cases with no transition metal, which passed, and by 20 (24%) in 14 with one, which missed. Its 16 rates of abstraction are off threefold on average, which passed. Its 12 other rates are off twentyfold, and their changes between like cases by 106%, which missed. The worst are its only two of transition metals: Ti(NMe2)4 with NH3 is ten million times too slow, for no known reason, and Fe(CO)4 with H2, which changes spin, 20,000 times too fast. Its 20 activation energies are off by 7 kJ/mol (42%), which missed. In that order CCSD(T), which lacks that Ti case, is off by 6%, 16%, elevenfold, eightfold and 21%. Four more cases have no calculated rate. Nearly all the rates are of silanes and germanes, and none is of Mo, W, Ru, Rh or Ir, nor of an exchange between centres, a silylation, an addition to an oxo or a transfer of O.", "In 47 random cases with a rate, most of them small, a separate search from other random starts gave one over ten times higher in 1 (2%), by 300,000 times, and over ten times lower in 2.", "DFT refines only the potential's lowest saddle for a stage, unless that fails. "], "molecules": {"Ti(CH3)2Cp2": {"spin": "singlet", "reacting_bonds": ["C–H 1.10 Å, order 0.91"], "dipole_D": 1.65, "symmetry_number": 2}, "OH": {"spin": "doublet", "dipole_D": 1.75, "symmetry_number": 1}, "Ti(CH2)(CH3)Cp2": {"spin": "doublet", "dipole_D": 1.47, "symmetry_number": 1}, "H2O": {"spin": "singlet", "reacting_bonds": ["O–H 0.96 Å, order 1.00"], "dipole_D": 2.05, "symmetry_number": 2}}, "reaction_enthalpy_at_298_K_kJ_mol": {"ωB97M-V": -85.0, "PW6B95-D3(BJ)": -86.9, "PBE0-D3(BJ)": -88.0, "r²SCAN-D4": -93.3, "range": "8.3 kJ/mol, 9% of their mean size", "signs": "agree"}, "of_which_zero_point_kJ_mol": -0.5, "reaction_entropy_at_298_K_J_mol_K": 13.2, "ωB97M-V_reaction_free_energy_at_1_bar_kJ_mol": {"100 °C": -90.0, "200 °C": -91.4, "300 °C": -92.9, "400 °C": -94.3}, "paths": [{"whole_spin": "doublet", "tries": 88, "path": "The lowest found. A lower one may exist.", "stages": [{"no_barrier": "On the potential the free reactants can fall together into the products' complex with no barrier. ωB97X-D3(BJ) single points at 19 places on that approach, from +5 to -95 kJ/mol over those molecules in their lowest spins, show none over 4 kJ/mol, though one between two of them wouldn't show, and that functional and basis tend to bind more than ωB97M-V does."}], "lowest_complexes_found": [{"what": "the reactants' complex", "enthalpy_over_the_free_reactants_at_298_K_kJ_mol": {"ωB97M-V": -10.8, "PW6B95-D3(BJ)": -11.0, "PBE0-D3(BJ)": -13.1, "r²SCAN-D4": -12.2, "range": "2.3 kJ/mol, 20% of their mean size", "signs": "agree"}, "entropy_at_298_K_J_mol_K": -106.3, "parting": ["C–H 1.10 Å, order 0.92"], "forming": ["O–H 3.06 Å, order 0.00"], "charge_on_the_first_reactants_atoms_e": 0.06, "spin_on_them": 0.0}]}], "rates": {"no_saddle": "The methods enter only by the reaction's free energy, so their agreement says nothing of the rate's error.", "°C": [100, 200, 300, 400], "log10_rate_constant_cm3_per_molecule_and_s": {"hard spheres": [-9.3, -9.2, -9.2, -9.1]}, "ωB97M-V_log10_chance_per_collision": [0.0, 0.0, 0.0, 0.0], "ωB97M-V_limited_at_300_°C_by": "the reactants' meeting, so this is only a ceiling, and the need to line up can make the real rate far lower"}, "run_times": ["search over shapes, conformers and spins, with the learned potential OrbMol-v2, 2 runs (28 to 29 atoms): 190 to 235 s each on 16 vCPUs (AMD EPYC).", "ωB97X-D3(BJ) relaxations and vibrations, and single points in four functionals, in PySCF, 2 runs (28 to 29 atoms): 4,002 to 6,202 s each on 8 vCPUs (AMD EPYC).", "search over shapes, conformers and spins, with the learned potential OrbMol-v2, 2 runs (2 to 3 atoms): 9 to 13 s each on 4 vCPUs (Intel Xeon).", "ωB97X-D3(BJ) relaxations and vibrations, and single points in four functionals, in PySCF, 2 runs (2 to 3 atoms): 7 to 18 s each on 4 vCPUs (AMD EPYC).", "search for a reaction's path, with the learned potential OrbMol-v2 (31 atoms): 1,513 s on 16 vCPUs (AMD EPYC).", "ωB97X-D3(BJ) single points along a path, in PySCF (31 atoms): 2,283 s on 16 vCPUs (Intel Xeon).", "ωB97X-D3(BJ) relaxation of a complex, its vibrations, and single points in four functionals, in PySCF (31 atoms): 6,615 s on 16 vCPUs (Intel Xeon)."]}